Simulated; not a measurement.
{"series": "Reactions of GaF3 in the gas: exchange at Ga–F", "what_changes": "the other molecule", "about": "These values are gathered from the members' own records, and the series may have further members that aren't given here. A pair of members is compared in the methods that have both. The methods disagree on it if two put it in opposite orders, each by more than any stated margin, and it's otherwise too close to tell if one is within that margin. Signs are counted likewise. A percentage is null where the mean size is within the margin. Agreement between methods doesn't show that they're right.", "quantities": [{"quantity": "the reaction's enthalpy at 298 K, in kJ/mol", "methods_and_checks": ["Single points in def2-TZVPD in PySCF, on ωB97X-D3(BJ) structures (or in a few cases ωB97X-V's) that the learned potential OrbMol-v2 proposed, with harmonic thermal terms. Each is one reaction of free molecules in the gas, which was listed by rule, and the pair may react faster in another way. Against measurements on small molecules, ωB97M-V missed three of our five marks. Its reaction enthalpies are off by 7 kJ/mol on average (8%) in 27 cases with no transition metal, which passed, and by 20 (24%) in 14 with one, which missed. Its 16 rates of abstraction are off threefold on average, which passed. Its 12 other rates are off twentyfold, and their changes between like cases by 106%, which missed. The worst are its only two of transition metals: Ti(NMe2)4 with NH3 is ten million times too slow, for no known reason, and Fe(CO)4 with H2, which changes spin, 20,000 times too fast. Its 20 activation energies are off by 7 kJ/mol (42%), which missed. In that order CCSD(T), which lacks that Ti case, is off by 6%, 16%, elevenfold, eightfold and 21%. Four more cases have no calculated rate. Nearly all the rates are of silanes and germanes, and none is of Mo, W, Ru, Rh or Ir, nor of an exchange between centres, a silylation, an addition to an oxo or a transfer of O."], "members": [{"member": "GaF3 + (CH3)2NNH2 → Ga(CH3N(CH3)NH)F2 + HF", "note": "Its own record has doubts.", "ωB97M-V": 25.3, "PW6B95-D3(BJ)": 25.9, "PBE0-D3(BJ)": 22.3, "r²SCAN-D4": 29.1}, {"member": "GaF3 + (CH3)3CNH2 → Ga((CH3)3CNH)F2 + HF", "note": "Its own record has doubts.", "ωB97M-V": 18.2, "PW6B95-D3(BJ)": 18.4, "PBE0-D3(BJ)": 15.6, "r²SCAN-D4": 21.5}, {"member": "GaF3 + Al(C2H5)3 → Ga(C2H5)F2 + Al(C2H5)2F", "note": "Its own record has doubts.", "ωB97M-V": -147.0, "PW6B95-D3(BJ)": -148.4, "PBE0-D3(BJ)": -144.7, "r²SCAN-D4": -146.6}, {"member": "GaF3 + Al(CH3)2Cl → GaClF2 + Al(CH3)2F", "note": "Its own record has doubts.", "ωB97M-V": -57.8, "PW6B95-D3(BJ)": -58.3, "PBE0-D3(BJ)": -55.9, "r²SCAN-D4": -56.7}, {"member": "GaF3 + Al(CH3)3 → Ga(CH3)F2 + Al(CH3)2F", "note": "Its own record has doubts.", "ωB97M-V": -144.7, "PW6B95-D3(BJ)": -145.5, "PBE0-D3(BJ)": -141.9, "r²SCAN-D4": -142.8}, {"member": "GaF3 + Al(N(CH3)2)3 → Ga(N(CH3)2)F2 + Al(N(CH3)2)2F", "note": "Its own record has doubts.", "ωB97M-V": -81.6, "PW6B95-D3(BJ)": -81.8, "PBE0-D3(BJ)": -81.6, "r²SCAN-D4": -82.6}, {"member": "GaF3 + AlCl3 → GaClF2 + AlCl2F", "note": "Its own record has doubts.", "ωB97M-V": -58.5, "PW6B95-D3(BJ)": -58.4, "PBE0-D3(BJ)": -56.6, "r²SCAN-D4": -58.1}, {"member": "GaF3 + AlH(CH3)2 → GaHF2 + Al(CH3)2F", "note": "Its own record has doubts.", "ωB97M-V": -145.8, "PW6B95-D3(BJ)": -144.6, "PBE0-D3(BJ)": -141.8, "r²SCAN-D4": -144.4}, {"member": "GaF3 + AlH3 → GaHF2 + AlH2F", "note": "Its own record has doubts.", "ωB97M-V": -137.6, "PW6B95-D3(BJ)": -136.3, "PBE0-D3(BJ)": -133.3, "r²SCAN-D4": -135.9}, {"member": "GaF3 + AlI3 → GaF2I + AlFI2", "note": "Its own record has doubts.", "ωB97M-V": -85.1, "PW6B95-D3(BJ)": -82.6, "PBE0-D3(BJ)": -79.1, "r²SCAN-D4": -85.7}, {"member": "GaF3 + BBr3 → GaBrF2 + BBr2F", "ωB97M-V": -118.2, "PW6B95-D3(BJ)": -117.0, "PBE0-D3(BJ)": -114.3, "r²SCAN-D4": -116.2}, {"member": "GaF3 + BCl3 → GaClF2 + BCl2F", "ωB97M-V": -96.2, "PW6B95-D3(BJ)": -96.0, "PBE0-D3(BJ)": -93.6, "r²SCAN-D4": -94.7}, {"member": "GaF3 + BH3 → GaHF2 + BH2F", "note": "Its own record has doubts.", "ωB97M-V": -99.4, "PW6B95-D3(BJ)": -101.7, "PBE0-D3(BJ)": -99.6, "r²SCAN-D4": -97.0}, {"member": "GaF3 + CH3C(O)OH → Ga(CH3C(O)O)F2 + HF", "note": "Its own record has doubts.", "ωB97M-V": -60.5, "PW6B95-D3(BJ)": -60.4, "PBE0-D3(BJ)": -59.9, "r²SCAN-D4": -61.3}, {"member": "GaF3 + CH3CH(CH3)OH → Ga(CH3CH(CH3)O)F2 + HF", "note": "Its own record has doubts.", "ωB97M-V": 11.3, "PW6B95-D3(BJ)": 10.2, "PBE0-D3(BJ)": 10.2, "r²SCAN-D4": 10.8}, {"member": "GaF3 + CH3CH2OH → Ga(CH3CH2O)F2 + HF", "note": "Its own record has doubts.", "ωB97M-V": 15.1, "PW6B95-D3(BJ)": 14.9, "PBE0-D3(BJ)": 13.9, "r²SCAN-D4": 14.8}, {"member": "GaF3 + CH3OH → Ga(CH3O)F2 + HF", "note": "Its own record has doubts.", "ωB97M-V": 18.8, "PW6B95-D3(BJ)": 18.9, "PBE0-D3(BJ)": 17.9, "r²SCAN-D4": 19.3}, {"member": "GaF3 + CH3SH → Ga(CH3S)F2 + HF", "note": "Its own record has doubts.", "ωB97M-V": -16.6, "PW6B95-D3(BJ)": -19.2, "PBE0-D3(BJ)": -23.9, "r²SCAN-D4": -17.4}, {"member": "GaF3 + Ga(CH3)3 → Ga(CH3)F2 + Ga(CH3)2F", "note": "Its own record has doubts.", "ωB97M-V": -74.3, "PW6B95-D3(BJ)": -76.7, "PBE0-D3(BJ)": -73.6, "r²SCAN-D4": -74.6}, {"member": "GaF3 + GeH4 → GaHF2 + GeH3F", "ωB97M-V": -3.9, "PW6B95-D3(BJ)": -3.1, "PBE0-D3(BJ)": -0.2, "r²SCAN-D4": 0.9}, {"member": "GaF3 + H2O2 → Ga(OOH)F2 + HF", "ωB97M-V": 24.8, "PW6B95-D3(BJ)": 24.6, "PBE0-D3(BJ)": 26.9, "r²SCAN-D4": 20.8}, {"member": "GaF3 + HBr → GaBrF2 + HF", "ωB97M-V": -44.5, "PW6B95-D3(BJ)": -46.7, "PBE0-D3(BJ)": -50.1, "r²SCAN-D4": -42.9}, {"member": "GaF3 + HCOOH → Ga(HCOO)F2 + HF", "note": "Its own record has doubts.", "ωB97M-V": -49.1, "PW6B95-D3(BJ)": -48.7, "PBE0-D3(BJ)": -48.1, "r²SCAN-D4": -49.7}, {"member": "GaF3 + HCl → GaClF2 + HF", "note": "Its own record has doubts.", "ωB97M-V": -33.1, "PW6B95-D3(BJ)": -34.4, "PBE0-D3(BJ)": -37.4, "r²SCAN-D4": -31.4}, {"member": "GaF3 + HI → GaF2I + HF", "ωB97M-V": -48.2, "PW6B95-D3(BJ)": -52.2, "PBE0-D3(BJ)": -56.0, "r²SCAN-D4": -47.7}, {"member": "GaF3 + HN(CH3)2 → Ga(N(CH3)2)F2 + HF", "note": "Its own record has doubts.", "ωB97M-V": 21.1, "PW6B95-D3(BJ)": 21.6, "PBE0-D3(BJ)": 18.3, "r²SCAN-D4": 23.6}, {"member": "GaF3 + In(CH3)3 → Ga(CH3)F2 + In(CH3)2F", "note": "Its own record has doubts.", "ωB97M-V": -62.7, "PW6B95-D3(BJ)": -65.9, "PBE0-D3(BJ)": -63.3, "r²SCAN-D4": -66.8}, {"member": "GaF3 + N2H4 → Ga(NH2NH)F2 + HF", "note": "Its own record has doubts.", "ωB97M-V": 30.0, "PW6B95-D3(BJ)": 30.1, "PBE0-D3(BJ)": 26.4, "r²SCAN-D4": 31.2}, {"member": "GaF3 + PH3 → Ga(PH2)F2 + HF", "ωB97M-V": 9.5, "PW6B95-D3(BJ)": 6.3, "PBE0-D3(BJ)": -0.3, "r²SCAN-D4": 9.9}, {"member": "GaF3 + Si(CH3)3(N(CH3)2) → Ga(N(CH3)2)F2 + SiF(CH3)3", "note": "Its own record has doubts.", "ωB97M-V": -75.1, "PW6B95-D3(BJ)": -77.7, "PBE0-D3(BJ)": -74.1, "r²SCAN-D4": -78.5}, {"member": "GaF3 + Si2Cl6 → Ga(SiCl3)F2 + SiCl3F", "ωB97M-V": -100.7, "PW6B95-D3(BJ)": -95.7, "PBE0-D3(BJ)": -88.9, "r²SCAN-D4": -97.4}, {"member": "GaF3 + Si2H6 → Ga(SiH3)F2 + SiH3F", "ωB97M-V": -100.8, "PW6B95-D3(BJ)": -97.2, "PBE0-D3(BJ)": -89.8, "r²SCAN-D4": -92.7}, {"member": "GaF3 + Si2H6 → GaHF2 + SiH3SiH2F", "note": "Its own record has doubts.", "ωB97M-V": -67.0, "PW6B95-D3(BJ)": -64.6, "PBE0-D3(BJ)": -61.0, "r²SCAN-D4": -62.0}, {"member": "GaF3 + SiCl(CH3)3 → GaClF2 + SiF(CH3)3", "note": "Its own record has doubts.", "ωB97M-V": -74.2, "PW6B95-D3(BJ)": -74.8, "PBE0-D3(BJ)": -70.8, "r²SCAN-D4": -74.5}, {"member": "GaF3 + SiCl4 → GaClF2 + SiCl3F", "note": "Its own record has doubts.", "ωB97M-V": -86.5, "PW6B95-D3(BJ)": -85.7, "PBE0-D3(BJ)": -82.7, "r²SCAN-D4": -87.5}, {"member": "GaF3 + SiH(CH3)3 → GaHF2 + SiF(CH3)3", "note": "Its own record has doubts.", "ωB97M-V": -105.7, "PW6B95-D3(BJ)": -102.1, "PBE0-D3(BJ)": -99.2, "r²SCAN-D4": -102.2}, {"member": "GaF3 + SiH2Cl2 → Ga(SiHCl2)F2 + HF", "ωB97M-V": 46.1, "PW6B95-D3(BJ)": 41.3, "PBE0-D3(BJ)": 33.6, "r²SCAN-D4": 46.6}, {"member": "GaF3 + SiH2Cl2 → GaClF2 + SiH2ClF", "note": "Its own record has doubts.", "ωB97M-V": -79.1, "PW6B95-D3(BJ)": -78.7, "PBE0-D3(BJ)": -75.6, "r²SCAN-D4": -78.6}, {"member": "GaF3 + SiH2Cl2 → GaHF2 + SiHCl2F", "ωB97M-V": -94.9, "PW6B95-D3(BJ)": -91.2, "PBE0-D3(BJ)": -88.5, "r²SCAN-D4": -92.5}, {"member": "GaF3 + SiH2I2 → GaF2I + SiH2FI", "note": "Its own record has doubts.", "ωB97M-V": -106.2, "PW6B95-D3(BJ)": -104.4, "PBE0-D3(BJ)": -99.2, "r²SCAN-D4": -105.5}, {"member": "GaF3 + SiH3N(CH3)2 → Ga(N(CH3)2)F2 + SiH3F", "ωB97M-V": -56.8, "PW6B95-D3(BJ)": -57.4, "PBE0-D3(BJ)": -54.3, "r²SCAN-D4": -57.5}, {"member": "GaF3 + SiH4 → Ga(SiH3)F2 + HF", "ωB97M-V": 30.2, "PW6B95-D3(BJ)": 26.6, "PBE0-D3(BJ)": 18.6, "r²SCAN-D4": 31.6}, {"member": "GaF3 + SiHCl3 → Ga(SiCl3)F2 + HF", "ωB97M-V": 47.8, "PW6B95-D3(BJ)": 42.7, "PBE0-D3(BJ)": 35.3, "r²SCAN-D4": 48.1}, {"member": "GaF3 + SnCl4 → GaClF2 + SnCl3F", "note": "Its own record has doubts.", "ωB97M-V": -4.0, "PW6B95-D3(BJ)": -2.8, "PBE0-D3(BJ)": -2.0, "r²SCAN-D4": -6.2}, {"member": "GaF3 + TiCl4 → GaClF2 + TiCl3F", "ωB97M-V": -62.2, "PW6B95-D3(BJ)": -55.8, "PBE0-D3(BJ)": -58.0, "r²SCAN-D4": -59.2}, {"member": "GaF3 + Zn(C2H5)2 → Ga(C2H5)F2 + Zn(C2H5)F", "note": "Its own record has doubts.", "ωB97M-V": -60.9, "PW6B95-D3(BJ)": -62.4, "PBE0-D3(BJ)": -60.8, "r²SCAN-D4": -60.6}], "agreement": {"margin": 4.0, "all methods": {"on_each_member's_sign": {"agree": 43, "disagree": 0, "too_close_to_tell": 3}, "on_each_pair's_order": {"agree": 954, "disagree": 4, "too_close_to_tell": 77}}, "PW6B95-D3(BJ) against ωB97M-V": {"on_each_member's_sign": {"agree": 44, "disagree": 0, "too_close_to_tell": 2}, "on_each_pair's_order": {"agree": 974, "disagree": 0, "too_close_to_tell": 61}, "mean_difference": -0.135, "mean_absolute_difference_as_percent_of_the_mean_size": 2.8, "mean_absolute_difference_in_changes_between_members_as_percent_of_their_mean_size": 4.2}, "PBE0-D3(BJ) against ωB97M-V": {"on_each_member's_sign": {"agree": 43, "disagree": 0, "too_close_to_tell": 3}, "on_each_pair's_order": {"agree": 960, "disagree": 2, "too_close_to_tell": 73}, "mean_difference": 0.426, "mean_absolute_difference_as_percent_of_the_mean_size": 6.6, "mean_absolute_difference_in_changes_between_members_as_percent_of_their_mean_size": 9.5}, "r²SCAN-D4 against ωB97M-V": {"on_each_member's_sign": {"agree": 44, "disagree": 0, "too_close_to_tell": 2}, "on_each_pair's_order": {"agree": 974, "disagree": 1, "too_close_to_tell": 60}, "mean_difference": 0.902, "mean_absolute_difference_as_percent_of_the_mean_size": 2.8, "mean_absolute_difference_in_changes_between_members_as_percent_of_their_mean_size": 3.9}}}, {"quantity": "the enthalpy of the fastest path's highest saddle over the free reactants at 298 K, in kJ/mol", "methods_and_checks": ["Single points in def2-TZVPD in PySCF, on ωB97X-D3(BJ) structures (or in a few cases ωB97X-V's) that the learned potential OrbMol-v2 proposed, with harmonic thermal terms. Each is one reaction of free molecules in the gas, which was listed by rule, and the pair may react faster in another way. Against measurements on small molecules, ωB97M-V missed three of our five marks. Its reaction enthalpies are off by 7 kJ/mol on average (8%) in 27 cases with no transition metal, which passed, and by 20 (24%) in 14 with one, which missed. Its 16 rates of abstraction are off threefold on average, which passed. Its 12 other rates are off twentyfold, and their changes between like cases by 106%, which missed. The worst are its only two of transition metals: Ti(NMe2)4 with NH3 is ten million times too slow, for no known reason, and Fe(CO)4 with H2, which changes spin, 20,000 times too fast. Its 20 activation energies are off by 7 kJ/mol (42%), which missed. In that order CCSD(T), which lacks that Ti case, is off by 6%, 16%, elevenfold, eightfold and 21%. Four more cases have no calculated rate. Nearly all the rates are of silanes and germanes, and none is of Mo, W, Ru, Rh or Ir, nor of an exchange between centres, a silylation, an addition to an oxo or a transfer of O."], "members": [{"member": "GaF3 + AlH3 → GaHF2 + AlH2F", "note": "Its own record has doubts.", "ωB97M-V": -185.2, "PW6B95-D3(BJ)": -180.6, "PBE0-D3(BJ)": -178.5, "r²SCAN-D4": -187.1}, {"member": "GaF3 + BH3 → GaHF2 + BH2F", "note": "Its own record has doubts.", "ωB97M-V": -100.7, "PW6B95-D3(BJ)": -104.3, "PBE0-D3(BJ)": -104.6, "r²SCAN-D4": -107.5}, {"member": "GaF3 + CH3C(O)OH → Ga(CH3C(O)O)F2 + HF", "note": "Its own record has doubts.", "ωB97M-V": -72.4, "PW6B95-D3(BJ)": -68.0, "PBE0-D3(BJ)": -68.9, "r²SCAN-D4": -78.3}, {"member": "GaF3 + CH3SH → Ga(CH3S)F2 + HF", "note": "Its own record has doubts.", "ωB97M-V": -42.9, "PW6B95-D3(BJ)": -43.5, "PBE0-D3(BJ)": -55.8, "r²SCAN-D4": -63.0}, {"member": "GaF3 + GeH4 → GaHF2 + GeH3F", "ωB97M-V": 22.4, "PW6B95-D3(BJ)": 20.1, "PBE0-D3(BJ)": 20.5, "r²SCAN-D4": 15.4}, {"member": "GaF3 + HCOOH → Ga(HCOO)F2 + HF", "note": "Its own record has doubts.", "ωB97M-V": -65.0, "PW6B95-D3(BJ)": -60.5, "PBE0-D3(BJ)": -61.2, "r²SCAN-D4": -70.5}, {"member": "GaF3 + HCl → GaClF2 + HF", "note": "Its own record has doubts.", "ωB97M-V": -34.3, "PW6B95-D3(BJ)": -33.6, "PBE0-D3(BJ)": -41.8, "r²SCAN-D4": -50.6}, {"member": "GaF3 + PH3 → Ga(PH2)F2 + HF", "ωB97M-V": 37.4, "PW6B95-D3(BJ)": 34.2, "PBE0-D3(BJ)": 18.7, "r²SCAN-D4": 14.5}, {"member": "GaF3 + Si(CH3)3(N(CH3)2) → Ga(N(CH3)2)F2 + SiF(CH3)3", "note": "Its own record has doubts.", "ωB97M-V": -76.4, "PW6B95-D3(BJ)": -74.1, "PBE0-D3(BJ)": -68.4, "r²SCAN-D4": -79.5}, {"member": "GaF3 + Si2H6 → Ga(SiH3)F2 + SiH3F", "ωB97M-V": 31.6, "PW6B95-D3(BJ)": 25.3, "PBE0-D3(BJ)": 26.1, "r²SCAN-D4": 18.3}, {"member": "GaF3 + Si2H6 → GaHF2 + SiH3SiH2F", "note": "Its own record has doubts.", "ωB97M-V": 2.6, "PW6B95-D3(BJ)": 0.1, "PBE0-D3(BJ)": 1.6, "r²SCAN-D4": -4.1}, {"member": "GaF3 + SiCl(CH3)3 → GaClF2 + SiF(CH3)3", "note": "Its own record has doubts.", "ωB97M-V": -36.3, "PW6B95-D3(BJ)": -33.8, "PBE0-D3(BJ)": -29.8, "r²SCAN-D4": -38.5}, {"member": "GaF3 + SiCl4 → GaClF2 + SiCl3F", "note": "Its own record has doubts.", "ωB97M-V": -13.4, "PW6B95-D3(BJ)": -13.6, "PBE0-D3(BJ)": -10.1, "r²SCAN-D4": -17.6}, {"member": "GaF3 + SiH(CH3)3 → GaHF2 + SiF(CH3)3", "note": "Its own record has doubts.", "ωB97M-V": -23.5, "PW6B95-D3(BJ)": -23.2, "PBE0-D3(BJ)": -23.0, "r²SCAN-D4": -30.3}, {"member": "GaF3 + SiH2Cl2 → Ga(SiHCl2)F2 + HF", "ωB97M-V": 137.1, "PW6B95-D3(BJ)": 130.6, "PBE0-D3(BJ)": 114.4, "r²SCAN-D4": 109.7}, {"member": "GaF3 + SiH2Cl2 → GaClF2 + SiH2ClF", "note": "Its own record has doubts.", "ωB97M-V": -35.4, "PW6B95-D3(BJ)": -35.0, "PBE0-D3(BJ)": -32.3, "r²SCAN-D4": -38.9}, {"member": "GaF3 + SiH2Cl2 → GaHF2 + SiHCl2F", "ωB97M-V": 3.5, "PW6B95-D3(BJ)": 0.3, "PBE0-D3(BJ)": 0.6, "r²SCAN-D4": -6.3}, {"member": "GaF3 + SiH2I2 → GaF2I + SiH2FI", "note": "Its own record has doubts.", "ωB97M-V": -43.1, "PW6B95-D3(BJ)": -47.4, "PBE0-D3(BJ)": -43.4, "r²SCAN-D4": -48.9}, {"member": "GaF3 + SiH4 → Ga(SiH3)F2 + HF", "ωB97M-V": 113.8, "PW6B95-D3(BJ)": 108.2, "PBE0-D3(BJ)": 92.2, "r²SCAN-D4": 87.3}, {"member": "GaF3 + SiHCl3 → Ga(SiCl3)F2 + HF", "ωB97M-V": 131.5, "PW6B95-D3(BJ)": 124.9, "PBE0-D3(BJ)": 111.3, "r²SCAN-D4": 106.2}], "agreement": {"margin": 4.0, "all methods": {"on_each_member's_sign": {"agree": 18, "disagree": 0, "too_close_to_tell": 2}, "on_each_pair's_order": {"agree": 179, "disagree": 1, "too_close_to_tell": 10}}, "PW6B95-D3(BJ) against ωB97M-V": {"on_each_member's_sign": {"agree": 18, "disagree": 0, "too_close_to_tell": 2}, "on_each_pair's_order": {"agree": 184, "disagree": 0, "too_close_to_tell": 6}, "mean_difference": -1.26, "mean_absolute_difference_as_percent_of_the_mean_size": 5.3, "mean_absolute_difference_in_changes_between_members_as_percent_of_their_mean_size": 5.0}, "PBE0-D3(BJ) against ωB97M-V": {"on_each_member's_sign": {"agree": 18, "disagree": 0, "too_close_to_tell": 2}, "on_each_pair's_order": {"agree": 180, "disagree": 1, "too_close_to_tell": 9}, "mean_difference": -4.18, "mean_absolute_difference_as_percent_of_the_mean_size": 12.8, "mean_absolute_difference_in_changes_between_members_as_percent_of_their_mean_size": 12.8}, "r²SCAN-D4 against ωB97M-V": {"on_each_member's_sign": {"agree": 18, "disagree": 0, "too_close_to_tell": 2}, "on_each_pair's_order": {"agree": 179, "disagree": 0, "too_close_to_tell": 11}, "mean_difference": -11.0, "mean_absolute_difference_as_percent_of_the_mean_size": 18.3, "mean_absolute_difference_in_changes_between_members_as_percent_of_their_mean_size": 11.0}}}]}